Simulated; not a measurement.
{"property": "nucleation of a metal on a surface: a small cluster, flat against heaped", "metal": "Rh", "atoms": 3, "substrate": "α-cristobalite SiO₂(101) with 4.9 NH₂ per nm²", "series": ["Rh clusters on α-cristobalite SiO₂(101) with 4.9 NH₂ per nm², by the number of atoms", "Clusters of 3 atoms on α-cristobalite SiO₂(101) with 4.9 NH₂ per nm², by the metal", "Clusters of 3 Rh atoms, by the substrate"], "slab": "The slab was cut from the bulk crystal, with two sheets of tetrahedra. Its lowest layers are held at the bulk's places, and their cut bonds are capped with H. Its top was annealed with the learned potential PET-MAD-S 1.6, and r²SCAN+rVV10 then chose among several forms. Its cell has 120 atoms. Its top sheet keeps the crystal's tilts. So a structure in which the slab's atoms have moved far can count some of that gain as binding.", "method": "Plane-wave PAW DFT, with a dipole correction, a 2×2 k-mesh and 0.03 eV of Gaussian smearing, from which the energies are extrapolated to none. r²SCAN+rVV10 (cutoff 570 eV) chose the structures. PBEsol (510 eV) and rev-vdW-DF2 (510 eV) relaxed those again wherever they give a value, with no wider search. All are on r²SCAN+rVV10's lattice. In the DFT code each final energy had a search for lower electronic states with collinear spins, which doesn't try every magnetic order. There is no spin–orbit, zero-point or thermal term, and no vibrations were calculated. The free atom is in each method's lowest state, which needn't be the real atom's.", "search": "The learned potentials PET-MAD-S v1.6.0 and PET-OMat-S v1.0.0 (with D3) and a third one relaxed 390 random, grown and altered starts, and any that split or came within 4.3 Å of its periodic image was dropped. r²SCAN+rVV10 at 450 eV on a 1×1 k-mesh shifted off Γ began to relax 19 of their low structures, and went on with 8, of which 4 had the full settings. A potential also chose some of the relaxations' steps, but every structure here ends on DFT's own forces (at most 0.06 eV/Å, or 0.08 in the other relaxed methods).", "definitions": "A cluster is heaped if an atom sits on top of others, or stands over 1.2 Å above one and clearly further from the slab, so an upright one counts. Any other is called flat, and can be tilted, puckered or even three-dimensional. Either may be a saddle. One under which a bond of the slab has parted counts apart, as reacted. Reactions, alloying and defects weren't searched for. But for their difference, the energies are of the lower of flat and heaped, and a positive binding is a gain.", "known_errors": "This method missed our own marks against measurements. In r²SCAN+rVV10, dimers' binding on metals had a median error of 47% (0.09 eV; always guessing the measured median gives 34%), too strong in 6 of 14, with the right sign in 10 of 11 changes over 0.1 eV. Lone atoms' binding, nearly all on metals, had a median error of 26% (0.53 eV; always guessing the measured median gives 15%), too strong in 21 of 26, with the right sign in 48 of 62 changes over 0.1 eV. Whether the flat cluster of six is the lower gave the observed wetting in 50 of 59 pairs, and wrongly said 'wets' in 9 and 'does not wet' in 0, while guessing that metals alone are wetted gets 50. No nitride, silica or passivated face was among these. A search of twice the effort from another seed, on 25 random pairs of this sort, ended over 0.1 eV lower for 8 of 129 structures and as much higher for 1 (by at most 1.2 eV, or 11% of that one's binding against free atoms). It found 6 forms that the first hadn't, and missed 3. With a denser mesh (and a metal one layer thicker) or a wider sheet, the binding per atom of 12 clusters of four against free atoms moved by at most 0.09 eV (2%). Heaped less flat moved by at most 0.11 eV (10% of its mean size), but for one case whose new search missed the lowest heap, by 2.0 eV.", "doubts": ["Some of these results are doubtful; see the notes after them."], "energies_eV": {"heaped less flat, for the whole cluster (positive if flat is lower)": {"r²SCAN+rVV10": -0.23, "PBEsol": -0.48, "rev-vdW-DF2": -0.3}, "binding per atom, against lone adatoms": {"r²SCAN+rVV10": 0.52, "PBEsol": 0.55, "rev-vdW-DF2": 0.62}, "binding of the last atom, against a lone adatom": {"r²SCAN+rVV10": 0.41, "PBEsol": -0.09, "rev-vdW-DF2": 0.44}, "energy per atom over the bulk metal": {"r²SCAN+rVV10": 3.04, "PBEsol": 3.15, "rev-vdW-DF2": 3.01}, "binding per atom, against free atoms": {"r²SCAN+rVV10": 2.75, "PBEsol": 3.53, "rev-vdW-DF2": 3.1}}, "agreement_on_the_sign": {"heaped less flat, for the whole cluster (positive if flat is lower)": "all 3 methods agree", "binding per atom, against lone adatoms": "all 3 methods agree"}, "reacted_over_the_lowest_intact_in_r²SCAN+rVV10_eV": -0.55, "structures_in_r²SCAN+rVV10": {"surface_cell_ang": [[12.86, 0.0], [-2.05, 12.69]], "flat": {"shape": "planar", "raised_atoms": 0, "distances_between_neighbours_ang": [2.38, 2.4, 2.42], "each_atom's_nearest_in_the_slab_ang": ["N 2.18", "N 2.17", "N 2.24"], "heights_over_the_clean_slab's_highest_atom_but_H_ang": [1.05, 0.95, 0.71], "largest_move_of_a_slab_atom_but_H_ang": 0.58, "bader_charge_e": -0.15, "atoms'_Hirshfeld_moments_muB": [1.0, 0.9, 1.1], "moment_of_the_cell_muB": 3.0, "highest_filled_and_lowest_empty_level_on_the_mesh_from_the_vacuum_eV": [-3.27, -2.36], "binding_within_the_cluster_lifted_off_and_frozen_eV": 5.66, "binding_of_that_frozen_cluster_to_the_slab_eV": 2.35, "distance_to_its_periodic_image_ang": 10.5, "atoms_from_its_middle_ang": ["Rh -1.35 -0.27 0.15", "Rh 0.90 -1.04 0.05", "Rh 0.45 1.31 -0.20"], "nearest_slab_atoms_ang": ["N 0.62 -3.03 -0.74", "N -3.24 0.43 -0.67", "N 2.06 2.54 -1.14", "H -3.39 1.28 -0.12", "H -0.33 -3.31 -0.50", "H 2.88 2.28 -0.60", "H 1.89 3.54 -0.99", "H 1.29 -3.75 -0.44", "Si 0.82 -2.44 -2.37", "H -4.07 -0.15 -0.54", "H -2.73 -2.56 -1.04", "O 2.28 -1.73 -2.46", "O -1.67 1.79 -2.40", "Si -2.93 0.80 -2.34", "Si 2.23 2.10 -2.82", "O -0.42 -1.57 -2.91", "O 0.78 1.83 -3.49"]}, "heaped": {"shape": "planar", "raised_atoms": 1, "distances_between_neighbours_ang": [2.31, 2.54, 2.63], "each_atom's_nearest_in_the_slab_ang": ["H 2.69, H 2.89", "N 2.08, N 2.09", "N 2.17, H 2.45"], "heights_over_the_clean_slab's_highest_atom_but_H_ang": [2.32, 0.02, 0.56], "largest_move_of_a_slab_atom_but_H_ang": 0.86, "bader_charge_e": -0.17, "atoms'_Hirshfeld_moments_muB": [1.4, 0.3, 1.2], "moment_of_the_cell_muB": 3.0, "highest_filled_and_lowest_empty_level_on_the_mesh_from_the_vacuum_eV": [-3.01, -2.21], "binding_within_the_cluster_lifted_off_and_frozen_eV": 5.53, "binding_of_that_frozen_cluster_to_the_slab_eV": 2.7, "distance_to_its_periodic_image_ang": 10.4, "atoms_from_its_middle_ang": ["Rh 0.04 -0.14 1.35", "Rh 0.43 -1.14 -0.95", "Rh -0.47 1.27 -0.41"], "nearest_slab_atoms_ang": ["N 2.36 -0.36 -0.88", "N -1.62 -1.48 -1.12", "N -1.61 3.06 -0.85", "H -1.99 -0.64 -0.65", "H 1.89 -3.14 -1.05", "H 2.28 0.28 -0.09", "H -2.59 2.79 -0.72", "H -1.36 3.73 -0.13", "H 3.13 -1.00 -0.69", "H -2.00 -2.32 -0.69", "Si -1.50 -1.50 -2.86", "Si 2.45 0.38 -2.46", "O -0.56 -2.78 -3.17", "O 1.20 1.30 -2.92", "O -0.94 -0.20 -3.64", "Si -1.31 3.63 -2.47", "O -1.10 2.40 -3.50"]}, "reacted": {"shape": "planar", "distances_between_neighbours_ang": [2.41, 2.63, 2.63], "each_atom's_nearest_in_the_slab_ang": ["N 2.27, N 2.45, Si 2.55, H 2.57", "N 2.01, N 2.22", "N 2.04"], "heights_over_the_clean_slab's_highest_atom_but_H_ang": [-0.31, -0.09, 0.57], "slab_bonds_parted": {"N–Si": 1}, "largest_move_of_a_slab_atom_but_H_ang": 2.14, "bader_charge_e": 0.13, "atoms'_Hirshfeld_moments_muB": [1.0, 0.2, 1.5], "moment_of_the_cell_muB": 3.0, "highest_filled_and_lowest_empty_level_on_the_mesh_from_the_vacuum_eV": [-2.8, -1.91], "distance_to_its_periodic_image_ang": 10.5, "atoms_from_its_middle_ang": ["Rh -0.83 1.11 -0.37", "Rh 1.55 0.03 -0.15", "Rh -0.72 -1.13 0.51"], "nearest_slab_atoms_ang": ["N 1.16 -1.32 1.29", "N 3.76 -0.18 -0.09", "N -0.07 3.22 -0.04", "O 2.45 1.38 -1.86", "Si -0.08 -0.87 -1.80", "N -3.04 2.16 -0.40", "H 1.71 -2.17 1.16", "H 0.77 2.94 0.46", "H 1.33 -0.96 2.23", "H 3.91 -1.19 -0.12", "H -3.42 1.46 0.23", "H 4.23 0.23 0.71", "H -0.66 3.77 0.57", "Si 3.89 0.64 -1.62", "H -3.10 3.07 0.04", "O 0.86 -2.24 -2.10", "O -2.91 0.80 -2.67", "O 0.45 0.11 -3.09", "O -1.49 -1.46 -2.52", "O 0.43 2.78 -2.72", "Si 0.19 3.92 -1.61", "Si 1.30 1.45 -3.07"]}}, "lone_adatom": {"binding_against_the_free_atom_eV": {"r²SCAN+rVV10": 2.23, "PBEsol": 2.98, "rev-vdW-DF2": 2.47}, "in_r²SCAN+rVV10": {"each_atom's_nearest_in_the_slab_ang": ["N 2.08, N 2.11"], "heights_over_the_clean_slab's_highest_atom_but_H_ang": [0.01], "largest_move_of_a_slab_atom_but_H_ang": 0.56, "bader_charge_e": -0.05, "atoms'_Hirshfeld_moments_muB": [0.9], "moment_of_the_cell_muB": 1.0, "highest_filled_and_lowest_empty_level_on_the_mesh_from_the_vacuum_eV": [-3.23, -2.06]}}, "free_atom's_unpaired_electrons": {"r²SCAN+rVV10": 3.0, "PBEsol": 3.0, "rev-vdW-DF2": 3.0, "HSE06+D3(BJ)": 3.0}, "bulk_metal_cohesive_energy_eV": {"r²SCAN+rVV10": 5.79, "PBEsol": 6.67, "rev-vdW-DF2": 6.11}, "clean_slab_in_r²SCAN+rVV10": {"band_edges_from_the_vacuum_on_a_2x2_mesh_through_Gamma_eV": [-5.94, -0.5]}, "other_runs": "Those of the lone adatom, the clean slab and the other references are in this pair's record of two atoms, and each smaller cluster's in its own.", "notes_on_the_results": {"doubts": ["Under the flat cluster of 2, a slab atom over 4.5 Å away moved by 1.3 Å, so its energy may include a change of the surface itself.", "An atom of the flat cluster of 2 lies 0.7 Å below the slab's highest atom but H, and so in the surface or a hollow of it.", "Under the flat cluster, a slab atom over 4.5 Å away moved by 1.0 Å, so its energy may include a change of the surface itself.", "With 3 Rh a reacted structure lies lower in r²SCAN+rVV10, so the intact ones that the energies use are only metastable."]}, "run_times": ["relaxations with a learned potential, and not DFT, 4 runs (123 atoms): 1 to 15 s each on one shared H100.", "search for a cluster's structures on the learned potential PET-MAD-S v1.6.0 (123 atoms): 857 s on 8 vCPUs (Intel Xeon).", "search for a cluster's structures on the learned potential PET-OMat-S v1.0.0 (123 atoms): 910 s on 8 vCPUs (Intel Xeon).", "r²SCAN+rVV10 points of a first look at a cluster, in the DFT code, 9 runs (123 atoms): 250 to 983 s each on 8 vCPUs (AMD EPYC 9755, Intel Xeon).", "r²SCAN+rVV10 points of a first look at a cluster (first steps chosen on PET-MAD-S v1.6.0, corrected to them), in the DFT code, 6 runs (123 atoms): 279 to 987 s each on 8 vCPUs (AMD EPYC 9755, Intel Xeon).", "r²SCAN+rVV10 points of a first look at a cluster (first steps chosen on PET-OMat-S v1.0.0, corrected to them), in the DFT code, 4 runs (123 atoms): 239 to 422 s each on 8 vCPUs (AMD EPYC, AMD EPYC 9755, Intel Xeon).", "r²SCAN+rVV10 points that relax a cluster, in the DFT code, 5 runs (123 atoms): 121 to 1,090 s each on 8 vCPUs (AMD EPYC, AMD EPYC 9755, Intel Xeon).", "r²SCAN+rVV10 points that relax a cluster (first steps chosen on PET-OMat-S v1.0.0, corrected to them), in the DFT code, 2 runs (123 atoms): 155 to 753 s each on 8 vCPUs (AMD EPYC, Intel Xeon).", "r²SCAN+rVV10 points that relax a cluster (first steps chosen on PET-MAD-S v1.6.0, corrected to them), in the DFT code (123 atoms): 559 s on 8 vCPUs (Intel Xeon).", "r²SCAN+rVV10 points that relax a cluster, with the search for lower states, in the DFT code, 3 runs (123 atoms): 612 to 1,756 s each on 16 vCPUs (AMD EPYC, Intel Xeon).", "r²SCAN+rVV10 points that relax a cluster, with the search for lower states (first steps chosen on PET-OMat-S v1.0.0, corrected to them), in the DFT code (123 atoms): 442 s on 16 vCPUs (AMD EPYC).", "PBEsol points that relax a cluster, with the search for lower states, in the DFT code, 2 runs (123 atoms): 379 to 517 s each on 16 vCPUs (AMD EPYC, Intel Xeon).", "rev-vdW-DF2 points that relax a cluster, with the search for lower states, in the DFT code, 2 runs (123 atoms): 282 to 443 s each on 16 vCPUs (AMD EPYC, Intel Xeon 6975P-C).", "r²SCAN+rVV10 single points of a cluster lifted off its slab, with the search for lower states, in the DFT code, 2 runs (3 atoms): 283 to 402 s each on 8 vCPUs (Intel Xeon)."]}